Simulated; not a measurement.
{"film": "amorphous In–Ga–Zn oxide (In:Ga:Zn = 1:1:2)", "defect": "one added F", "series": "Added F atoms in amorphous In–Ga–Zn oxide (In:Ga:Zn = 1:1:2), from site to site", "method": "Plane-wave PAW DFT in our DFT code, at the one k-point (¼, ¼, ¼) and at the film's own fixed lattice. r²SCAN found the structures, with the middle of a smooth cutoff at 330 eV in the searches and then at 540 eV. HSE06, DD-PBE0 and HISS are single points at those structures, at 510 eV. DD-PBE0 has 1/ε∞ = 0.28 of exact exchange, by the film's calculated ε∞, and HISS is a double range-separated hybrid. An even number of electrons was relaxed without spin, and then tested for a lower magnetic state in r²SCAN, but not in the hybrids. \"HSE06, relaxed\" is no single point, but has each structure converged again in HSE06. At each charge DFT relaxed starting structures about the site. Where a first round of those gave a form of the wanted sort, with an even number of electrons, a learned potential proposed more. The lowest form of that sort was taken, which needn't be the lowest in the cell. Where hops were searched, it then settled, step by step, into any lower minimum that it reaches with its charge kept, either over less than 0.2 eV or, if that minimum is no hop away, by a way no higher than its lowest hop. The film wasn't annealed about it. Only the ion F⁻ was searched, between the film's atoms or in the place of an O that it pushes out. The first starts lay within about 3.5 Å of the chosen O, and were followed wherever they relaxed to. A hop moves the defect by over 1.5 Å, or changes which anions are bonded to each other. It keeps its charge all the way, and in r²SCAN has a barrier back of at least 0.15 eV. Ways on which the charge leaves for a band weren't aimed at, and don't count. A move of under 2.5 Å counts only if the ion both loses a metal and gains one. Changing places with an O was hardly searched. A hop may only cross the void that it's in, and leaving that can take several times as much, so the lowest doesn't show how mobile it is. A hop's barrier is r²SCAN's highest saddle over the start, with no zero-point energy or correction for images. Where it has several, those within 0.1 eV of that one were tested too, and some lower ones, as where its prefactor is large. Its rate adds the waiting time over any of them that lengthens the wait by a quarter or more in some method. An untested one may still be the slowest. A rate is along that one way, and counts no time in any minimum but the start. A hop's end may fall further. A single hop may be undone, so these aren't the activation energies of diffusion. Climbing-image nudged elastic bands (NEBs) ran towards the likeliest neighbouring minima. A saddle was sought at each hump, and any that converged was relaxed down both sides, until saddles, or NEBs with no hump, joined the two ends, or a few rounds had run. The lowest hops found are given, with each sort of end in turn. Rates are from harmonic transition-state theory with quantum modes and no thermal expansion, times Skodje and Truhlar's tunnelling factor for a parabolic barrier. A prefactor is one saddle's rate divided by exp(−barrier/kT), so it includes the zero-point energy, which the barrier leaves out. Every method's rate has r²SCAN's prefactor, in which any other mode within 15 cm⁻¹ of zero counts as 15. The modes are the whole cell's, at the lower cutoff. Structures and charges are r²SCAN's. A way that was still unjoined after a few rounds of NEBs was dropped, unless those put it under every joined hop, in which case more were run. In, Ga and Zn count as bonded to O, F or N within 2.65, 2.35 and 2.5 Å, and to Cl within 0.35 more. Two anions are bonded within 2.1 Å, or 2.3 with Cl. A metal's count of O leaves out an added O₂. Its bond to O is broken or made if it passes that length by 0.15 Å on both sides.", "film's_making": "The film is modelled by 8 cubic, periodic and stoichiometric cells of 162 atoms, with no surface and no hydrogen of their own. A learned potential cooled each from a melt, at 30 K/ps from 1,900 to 700 K, at no pressure. Most compositions were cooled more slowly, but those like this one then tend to crystallise. r²SCAN relaxed the cells to zero pressure, though a cube keeps a shear stress of about 1 GPa, and aged them: it put a vacancy (neutral, and +2) or a proton at each O, or a hydride beside each metal atom, relaxed, undid that and relaxed again, and kept any form that was over 0.04 eV lower with no O–O or metal–metal bond. A wider search can still find lower ones. A sputtered or ALD film isn't made so, and its structure may differ.", "known_errors": "At 14 sites of seven such defects in two compositions, r²SCAN's search was repeated with about twice the starts and paths. Two, of F and Cl in an O's place, found lower starts and hadn't ended. Of the others' 14 lowest barriers, eight stayed within 0.05 eV, and six fell, by 3 to 23%, so a lower hop is often missed. Converged again in cells four times as large, in r²SCAN at the lower cutoff, 13 barriers moved by 0.06 eV (root mean square; 4% of their mean), and one of them by about 20%. Another, which moves 26 atoms, didn't converge there. At the same structures, 94 r²SCAN barriers, none of them O₂'s, differed in VASP by 0.05 eV (root mean square; 4% of their mean), and the oxide ion's by 9%. Against the RPA at the same structures, 131 barriers of F, Cl, N₂ and the oxide ion differed by 8% in r²SCAN, 4% in HSE06, 5% in DD-PBE0 and 14% in HISS (root mean squares, over their mean of 1.3 eV). These defects' prefactors weren't tested, and nor was the harmonic approximation.", "lab_check": "We know of no measured barrier or rate that is surely this defect's, so these values are unchecked.", "cell": {"atoms": "In18 Ga18 Zn36 O90", "side_Å": 12.8, "film's_density_g/cm³": 5.67}, "site": "cell 6, site 116, an O that was chosen at random, apart from its cell's others", "charges": [{"charge": "−1", "start": {"it_is": "a fluoride ion", "its_anions": [{"atom": "F", "its_metals_(and_how_many_O_each_has)": "Zn at 2.05 Å (3 O), Zn at 2.36 Å (4 O), In at 2.53 Å (5 O)", "Bader_charge_e": -0.82}]}, "search": "21 relaxations at neighbouring places, 31 NEBs and 32 saddles, some of which may be the same", "hops": [{"hop": "F moves to another place", "its_move_Å": 3.48, "its_metals": {"kept": "In", "lost": "Zn2", "gained": "InGaZn"}, "saddles_on_the_way": 2, "film's_change": {"furthest_move": "F by 3.48 Å", "move_over_0.5_Å": "1 F, 3 O, 1 Ga, 1 In and 3 Zn", "bonds_broken": "2 In–O, 1 Ga–O and 2 Zn–O", "bonds_made": "1 In–O and 2 Zn–O"}, "saddle": {"its_unstable_mode_moves_most": "F", "its_anions": [{"atom": "F", "its_metals_(and_how_many_O_each_has)": "Ga at 1.90 Å (4 O), In at 2.10 Å (4 O)", "Bader_charge_e": -0.8}], "atoms_within_3.5_Å_of_the_moving_F_xyz": "F 0.00 0.00 0.00; Ga 1.71 0.75 -0.35; In -0.82 -1.77 0.76; O 0.62 2.08 -1.21; O -2.28 -1.08 -0.61; Zn -0.10 0.82 -2.57; O 1.93 -0.36 -1.87; O 2.47 -0.12 1.19; O -0.25 -1.11 2.63; O 0.79 2.01 2.12; Zn 1.20 0.23 2.81; O 0.26 -3.21 -0.31; In 1.74 -2.44 -1.61", "imaginary_wavenumber_cm⁻¹": 80}, "end": {"it_is": "a fluoride ion", "its_anions": [{"atom": "F", "its_metals_(and_how_many_O_each_has)": "Ga at 2.01 Å (4 O), In at 2.17 Å (4 O), In at 2.39 Å (5 O), Zn at 2.47 Å (4 O)", "Bader_charge_e": -0.81}]}, "end_over_the_start_eV": {"r²SCAN": 0.92, "HSE06": 0.84, "DD-PBE0": 0.81, "HISS": 0.68, "HSE06, relaxed": 0.84}, "barrier_eV": {"r²SCAN": 1.19, "HSE06": 1.17, "DD-PBE0": 1.17, "HISS": 1.15, "HSE06, relaxed": 1.16}, "barrier's_range_across_methods": {"eV": 0.04, "percent_of_their_mean": 4}, "zero-point_change_eV": 0.04, "rates": {"100 °C": {"prefactor_THz": 0.36, "log10_of_the_rate_per_second": {"r²SCAN": -4.5, "HSE06": -4.3, "DD-PBE0": -4.2, "HISS": -3.9, "HSE06, relaxed": -4.1}, "range_in_decades": 0.6}, "250 °C": {"prefactor_THz": 0.45, "log10_of_the_rate_per_second": {"r²SCAN": 0.2, "HSE06": 0.4, "DD-PBE0": 0.4, "HISS": 0.6, "HSE06, relaxed": 0.5}, "range_in_decades": 0.4}, "400 °C": {"prefactor_THz": 0.5, "log10_of_the_rate_per_second": {"r²SCAN": 2.8, "HSE06": 2.9, "DD-PBE0": 3.0, "HISS": 3.1, "HSE06, relaxed": 3.0}, "range_in_decades": 0.3}}}, {"hop": "F moves to another place", "its_move_Å": 4.37, "its_metals": {"kept": "none", "lost": "InZn2", "gained": "In2Ga"}, "saddles_on_the_way": 1, "film's_change": {"furthest_move": "F by 4.37 Å", "move_over_0.5_Å": "1 F, 1 O and 2 Zn", "bonds_broken": "2 Zn–O", "bonds_made": "4 Zn–O"}, "saddle": {"its_unstable_mode_moves_most": "F", "its_anions": [{"atom": "F", "its_metals_(and_how_many_O_each_has)": "Zn at 1.99 Å (3 O), In at 2.43 Å (6 O), In at 2.57 Å (5 O)", "Bader_charge_e": -0.83}], "atoms_within_3.5_Å_of_the_moving_F_xyz": "F 0.00 0.00 0.00; Zn 0.30 1.15 1.59; O -1.51 0.17 -1.88; In -0.36 -1.61 -1.79; In -2.33 1.07 -0.24; O 0.45 -0.52 2.49; O 1.21 -2.28 -0.44; Zn 1.75 -1.40 1.39; O -1.01 2.37 0.68; O 1.28 -0.22 -2.59; Zn -0.05 1.16 -2.81; In 2.74 -0.91 -1.29; In -1.14 -1.81 2.45; O 3.22 -0.35 0.61; O -2.68 -1.83 0.91", "imaginary_wavenumber_cm⁻¹": 129}, "end": {"it_is": "a fluoride ion", "its_anions": [{"atom": "F", "its_metals_(and_how_many_O_each_has)": "Ga at 2.09 Å (4 O), In at 2.10 Å (5 O), In at 2.36 Å (5 O)", "Bader_charge_e": -0.81}]}, "end_over_the_start_eV": {"r²SCAN": 0.37, "HSE06": 0.35, "DD-PBE0": 0.33, "HISS": 0.31, "HSE06, relaxed": 0.35}, "barrier_eV": {"r²SCAN": 1.32, "HSE06": 1.4, "DD-PBE0": 1.42, "HISS": 1.55, "HSE06, relaxed": 1.4}, "barrier's_range_across_methods": {"eV": 0.23, "percent_of_their_mean": 16}, "zero-point_change_eV": -0.02, "rates": {"100 °C": {"prefactor_THz": 2.8, "log10_of_the_rate_per_second": {"r²SCAN": -5.4, "HSE06": -6.5, "DD-PBE0": -6.8, "HISS": -8.5, "HSE06, relaxed": -6.5}, "range_in_decades": 3.1}, "250 °C": {"prefactor_THz": 2.6, "log10_of_the_rate_per_second": {"r²SCAN": -0.3, "HSE06": -1.1, "DD-PBE0": -1.3, "HISS": -2.6, "HSE06, relaxed": -1.1}, "range_in_decades": 2.2}, "400 °C": {"prefactor_THz": 2.4, "log10_of_the_rate_per_second": {"r²SCAN": 2.5, "HSE06": 1.9, "DD-PBE0": 1.7, "HISS": 0.7, "HSE06, relaxed": 1.9}, "range_in_decades": 1.7}}}], "barriers_of_the_other_hops_that_were_found,_in_r²SCAN_at_the_lower_cutoff_eV": [1.59, 1.89]}], "note_on_the_runs": "A run of rough relaxations has up to four, with the time of all and the steps of the longest.", "run_times": ["rough r²SCAN relaxations of a search, in our DFT code, 6 runs (163 atoms): 143 to 1,069 s each on 4 vCPUs (AMD EPYC, Intel Xeon).", "rough r²SCAN bands, with their saddles and descents, in our DFT code, 31 runs (163 atoms): 234 to 6,641 s each on 4 vCPUs (AMD EPYC, Intel Xeon).", "r²SCAN saddle search and single point, in our DFT code, 2 runs (163 atoms): 567 to 590 s each on 8 vCPUs (Intel Xeon).", "single points in HSE06, DD-PBE0, HISS, with the search for lower states, in our DFT code, 2 runs (163 atoms): 690 to 775 s each on 16 vCPUs (AMD EPYC).", "HSE06 saddle search and single point, in our DFT code, 2 runs (163 atoms): 2,167 to 2,277 s each on 16 vCPUs (Intel Xeon).", "r²SCAN relaxation and single point, in our DFT code, 2 runs (163 atoms): 222 to 343 s each on 8 vCPUs (Intel Xeon).", "single points in HSE06, DD-PBE0, HISS, with the search for lower states, in our DFT code, 2 runs (163 atoms): 42 to 45 s each on one H100.", "HSE06 relaxation and single point, in our DFT code (163 atoms): 1,067 s on 16 vCPUs (Intel Xeon).", "the whole cell's rough r²SCAN force constants, by finite differences, in our DFT code, 3 runs (163 atoms): 190 to 218 s each on one H100.", "HSE06 relaxation and single point, in our DFT code (163 atoms): 26 s on one H100."]}